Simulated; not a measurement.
{"formula": "Fr2TiAs2", "space_group": "Ibam", "property": "Bader charges", "method": {"name": "r²SCAN+rVV10, with Bader's analysis of the density", "program": "our DFT code", "known_error": "In our tests on over 100 crystals, our DFT code's and VASP's mean charges of an element differed by 0.01 e in the median, and by about 0.3 e at most, in perchlorates, where our DFT code's match a calculation with all the electrons."}, "notes": ["A Bader charge is not an oxidation state: in a salt it's usually smaller, and in an alloy it also counts how the atoms share the space.", "Our own script averages the atoms' charges, and gives any maximum of the density on a bond between two like atoms of a non-metal or metalloid to those atoms.", "The values leave out spin–orbit coupling.", "The remaining notes are on the crystal's structure and ground state.", "Nearly all the compounds of Fr from which the hull is built are copies of like elements' compounds, so a missing competing phase is likelier than usual."], "caution": "The crystal's structure or ground state is in some doubt; see the notes after the results.", "structure": {"cell": {"a": 7.807, "b": 14.686, "c": 6.649}, "sites": [["Fr", "8j", 0.1493, 0.3446, 0], ["Ti", "4a", 0, 0, 0.25], ["As", "8j", 0.165, 0.0895, 0]], "relaxed_in": "r²SCAN+rVV10", "starting_structure": "a guess, made by putting other elements into another crystal's structure, with its cell estimated from like compounds, by learned potentials and a fit to DFT's volumes"}, "values": {"mean_charges_e": {"Fr": 0.73, "Ti": 1.5, "As": -1.48}, "mean_basin_volumes_Å3": {"Fr": 45.2, "Ti": 12.0, "As": 43.9}}, "ground_state": {"method": "r²SCAN+rVV10", "program": "our DFT code", "energy_above_hull_meV_per_atom": 0, "magnetic_order": "none"}, "notes_on_the_results": {"notes": ["The remaining notes are on the crystal's structure and ground state.", "At its size, the gap in r²SCAN+rVV10 is typically 20 to 40% too narrow, by our tests, and can be under half the real one."]}, "run_times": {"this_property": ["Our DFT code, r²SCAN+rVV10 single point with Bader charges (10 atoms, 120 k-points): 93 s on 4 vCPUs (Intel Xeon)."]}}